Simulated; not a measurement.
{"material": "I-42d CuAlS₂(101) on C2/c BiO₂(100)", "family": "junctions of semiconductors and insulators", "design": {"substrate": "BiO2", "film": "CuAlS2", "fit": 1}, "method": "One abrupt interface between two stoichiometric slabs in vacuum, at 0 K, with the film strained to the substrate. Indices are on the axes of each space group's standard setting. Each crystal was relaxed beforehand in r²SCAN+rVV10 in VASP. The learned potential PET-MAD ranked its faces and endings, and with D3 chose the arrangement, and but for magnetic metals and some other magnets set the film's thinning and inner displacements and each slab's far face, which DFT holds as they are. r²SCAN+rVV10 in our DFT code (PAW, 480 eV, dipole correction) relaxed up to 6 Å on each side of the interface, and the same atoms of each slab alone, for up to three pairs of endings. The values are those of the pair with the highest work of separation less the cost of its two cuts, which is the potential's less what the bare slabs gain in DFT. Band edges are those of the unstrained bulk crystals in HSE06, plus any spin–orbit shift from r²SCAN in VASP, lined up by the atoms' potentials in each slab's middle, and followed to the interface along any field there.", "check_against_measurements": {"summary": "The valence offsets were compared with published measurements on 103 pairs, whatever face was measured, and the conduction offsets on 40, many of them derived from measured gaps. They were 0.91 and 0.93 eV off (root mean square). Half of the valence offsets were within 0.38 eV, but 19 missed by over 1 eV, and the worst by 3.9 eV. Sorted afterwards, those with a face that is said to be made neutral by a partly filled plane, or with a warning of a field, did no better than predicting no change, and those with a gap of over 6 eV were about 1.2 eV off. The work and the dipole are unchecked. About a fifth of the library was added after this comparison: most of its magnets, ordered alloys and semimetals, every crystal of over 24 atoms, and those with Pr, Nd or a noble gas.", "properties": {"valence offset": {"bar": "missed, with a mean error in a change of 0.92 eV, against a bar of 0.35 and 1.76 for predicting no change", "least_change_taken_as_resolved": "0.95 eV"}, "conduction offset": {"bar": "missed, with a mean error in a change of 0.70 eV, against a bar of 0.35 and 1.42 for predicting no change", "least_change_taken_as_resolved": "0.95 eV"}}}, "known_limit": "Our DFT code often warns that a k-mesh, which is shifted off Γ, lacks the crystal's symmetry. For 107 bulk crystals with that warning, the HSE06 gaps were within 0.1 eV of VASP's. Its effect on the slabs is untested.", "warnings": ["Nothing tests how far the two crystals would react in time, or whether this interface could be grown. Other faces, endings or oxygen contents can give very different values."], "caution": "Some of these results are doubtful; see the notes after them.", "substrate": {"formula": "BiO2", "space_group": "C2/c", "lattice_lengths_A": [12.357, 5.165, 5.562], "face": "(100)", "cells_in_the_ending": 1, "outer_planes_before_relaxing": "Bi, O₂ at 1.1 Å, O₂ at 2.1 Å, Bi₂ at 2.9 Å (the cut goes through a plane of Bi₂, and leaves it partly filled, with Bi)", "on_the_relaxed_bare_face": "each element's outermost atom lies at a depth of 0.0 Å for Bi and 0.5 Å for O", "hse06_gap_eV": 2.31, "r2scan_rvv10_gap_without_spin_orbit_coupling_eV": 1.63, "spin_orbit_coupling_included": true, "bare_ionisation_energy_eV": 6.28, "bare_electron_affinity_eV": 3.97}, "film": {"formula": "CuAlS2", "space_group": "I-42d", "lattice_lengths_A": [5.277, 5.277, 10.446], "face": "(101)", "cells_in_the_ending": 1, "outer_planes_before_relaxing": "Cu, S at 0.6 Å, Cu at 1.2 Å, S at 1.8 Å", "on_the_relaxed_bare_face": "each element's outermost atom lies at a depth of 0.0 Å for S, 0.6 Å for Cu and 2.0 Å for Al", "note": "The lattice lengths are the unstrained crystal's, and the bare levels the strained film's.", "hse06_gap_eV": 3.14, "r2scan_rvv10_gap_without_spin_orbit_coupling_eV": 2.24, "spin_orbit_coupling_included": true, "bare_ionisation_energy_eV": 6.15, "bare_electron_affinity_eV": 3.02}, "fit": "2 cells of CuAlS₂(101) on 2 of BiO₂(100), with [010] along [010], in 57.5 Å² and 160 atoms; the film is strained by −2.1% and −5.0% in the plane and +3.4% along its normal", "values": {"valence_offset_eV": 1.49, "conduction_offset_eV": 2.31, "work_of_separation_J_per_m2": 0.74, "shortest_distance_across_A": 1.86, "interface_dipole_eV": 1.36, "alignment": "staggered (type II), with the lower conduction edge in BiO₂ and the higher valence edge in CuAlS₂"}, "standard_errors": {"valence_offset_eV": 0.2, "conduction_offset_eV": 0.2, "interface_dipole_eV": 0.2}, "definitions": {"valence_offset_eV": "The film's valence edge less the substrate's.", "conduction_offset_eV": "The film's conduction edge less the substrate's.", "work_of_separation_J_per_m2": "The energy to part the interface into two relaxed slabs, with the film still strained.", "shortest_distance_across_A": "The shortest distance between an atom of the substrate and one of the film.", "interface_dipole_eV": "How far joining raises the film's levels against the substrate's, from where a common vacuum level puts them.", "standard_errors": "Rough allowances for tied endings, a field in a slab, charge in r²SCAN's bands or a semimetal's gap on the k-mesh. They aren't statistical, and leave out the method's own error."}, "search": ["the learned potential PET-MAD, with D3's dispersion, relaxed 64 placings of 2 pairs of endings, and has a work of separation of 0.97 J/m² for this one", "BiO₂ ends, before relaxing and in one cell of its face, in Bi, O₂ at 1.1 Å, O₂ at 2.1 Å, Bi₂ at 2.9 Å (the cut goes through a plane of Bi₂, and leaves it partly filled, with Bi)", "CuAlS₂ ends, before relaxing and in one cell of its face, in Cu, S at 0.6 Å, Cu at 1.2 Å, S at 1.8 Å"], "other_endings": ["in the same DFT with CuAlS₂ ending in S, Al at 0.6 Å, S at 1.1 Å, Al at 1.7 Å, which ranks 0.07 J/m² behind: valence offset +0.95 eV, conduction offset +1.78 eV, dipole +1.01 eV and work of separation 0.68 J/m², with a bare ionisation energy of 6.35 eV for CuAlS₂ and Al–O nearest across (its joined cell's furthest atom, of O, moved 1.64 Å; less sure, for next to no gap in the joined cell, a rearranged joined cell and the start of a reaction or of mixing)"], "bonding": "shortest distance across 1.86 Å (Cu–O, the film's atom first); contacts within 1.17 times their covalent radii and 0.7 Å of both atoms' shortest: Cu–O 7.0 per nm² at 1.86–2.04 Å, Cu–Bi 1.7 per nm² at 3.10 Å", "structure": {"cell_A": [[5.165, 0.0, 0.0], [0.0, 11.125, 0.0], [0.0, 0.0, 56.0]], "symbols": "Bi O O O O Bi Bi O O O O Bi Bi O O O O Bi Bi O O O O Bi Bi O O O O Bi Bi O O O O Bi Bi O O O O Bi Bi O O O O Bi Bi O O O O Bi Bi O O O O Bi Bi O O O O Bi Bi O O O O Bi Bi O O O O Bi Bi O O O O Bi Bi O O O O Bi Bi O O O O Bi S Al S Al S Cu S Cu S Al S Al S Cu S Cu S Al S Al S Cu S Cu S Al S Al S Cu S Cu S Al S Al S Cu S Cu S Al S Al S Cu S Cu S Al S Al S Cu S Cu S Al S Al S Cu S Cu", "substrate_atoms": 96, "positions_from_the_learned_potential_A": [[3.7, 1.94, 6.69], [4.63, 3.8, 7.16], [0.4, 1.13, 7.22], [3.01, 0.51, 8.3], [2.36, 3.05, 8.19], [3.93, 4.29, 9.02], [1.23, 1.48, 9.07], [4.84, 2.61, 9.95], [0.38, 5.33, 9.91], [3.03, 4.74, 10.82], [2.12, 1.96, 10.88], [1.36, 3.85, 11.96], [3.8, 1.07, 11.96], [2.14, 0.16, 13.05], [3.02, 2.94, 13.05], [0.33, 2.33, 14.03], [4.83, 5.12, 14.03], [1.29, 0.66, 14.89], [3.87, 3.44, 14.89], [2.25, 4.54, 15.75], [2.92, 1.76, 15.75], [0.44, 1.15, 16.72], [4.73, 3.93, 16.72], [3.95, 0.25, 17.82], [1.22, 3.03, 17.82], [4.73, 2.13, 18.91], [0.44, 4.91, 18.91], [2.92, 4.3, 19.89], [2.25, 1.52, 19.89], [3.87, 2.62, 20.75], [1.29, 5.4, 20.75], [4.83, 0.94, 21.61], [0.33, 3.72, 21.61], [3.02, 3.11, 22.58], [2.14, 0.33, 22.58], [1.36, 2.21, 23.68], [3.8, 4.99, 23.68], [2.15, 4.07, 24.82], [3.02, 1.31, 24.82], [0.37, 0.8, 25.86], [4.74, 3.63, 25.86], [1.28, 4.66, 26.59], [3.88, 1.88, 26.62], [2.14, 2.87, 27.48], [2.81, 0.25, 27.57], [0.35, 5.23, 28.35], [4.67, 2.16, 28.6], [1.5, 1.34, 29.06], [3.7, 7.5, 6.69], [4.63, 9.36, 7.16], [0.4, 6.69, 7.22], [3.01, 6.08, 8.3], [2.36, 8.61, 8.19], [3.93, 9.85, 9.02], [1.23, 7.04, 9.07], [4.84, 8.17, 9.95], [0.38, 10.89, 9.91], [3.03, 10.31, 10.82], [2.12, 7.52, 10.88], [1.36, 9.41, 11.96], [3.8, 6.63, 11.96], [2.14, 5.73, 13.05], [3.02, 8.51, 13.05], [0.33, 7.9, 14.03], [4.83, 10.68, 14.03], [1.29, 6.22, 14.89], [3.87, 9.0, 14.89], [2.25, 10.1, 15.75], [2.92, 7.32, 15.75], [0.44, 6.71, 16.72], [4.73, 9.49, 16.72], [3.95, 5.81, 17.82], [1.22, 8.59, 17.82], [4.73, 7.69, 18.91], [0.44, 10.47, 18.91], [2.92, 9.86, 19.89], [2.25, 7.08, 19.89], [3.87, 8.18, 20.75], [1.29, 10.96, 20.75], [4.83, 6.5, 21.61], [0.33, 9.28, 21.61], [3.02, 8.67, 22.58], [2.14, 5.89, 22.58], [1.36, 7.77, 23.68], [3.8, 10.55, 23.68], [2.12, 9.66, 24.82], [3.01, 6.86, 24.84], [0.37, 6.38, 25.74], [4.71, 9.18, 25.85], [1.25, 10.16, 26.63], [3.91, 7.4, 26.64], [2.17, 8.42, 27.47], [2.8, 5.84, 27.59], [0.47, 10.65, 28.53], [4.71, 7.92, 28.56], [1.43, 6.99, 29.11], [2.8, 5.33, 49.31], [1.89, 3.77, 48.16], [2.88, 1.85, 48.34], [4.07, 5.87, 47.59], [0.14, 4.1, 46.87], [3.88, 2.39, 46.39], [2.84, 6.34, 45.73], [1.51, 4.61, 45.15], [2.82, 2.9, 44.45], [1.49, 1.19, 43.91], [0.23, 5.07, 43.29], [4.08, 3.4, 42.66], [0.25, 1.71, 42.11], [1.44, 5.62, 41.44], [2.86, 3.95, 40.85], [1.44, 2.27, 40.26], [0.25, 6.18, 39.59], [4.08, 4.49, 39.04], [0.23, 2.81, 38.41], [4.08, 1.14, 37.78], [2.84, 5.01, 37.24], [1.44, 3.35, 36.57], [2.82, 1.61, 35.98], [4.09, 5.47, 35.39], [0.23, 3.75, 34.75], [4.05, 2.09, 34.13], [2.68, 5.94, 33.7], [1.45, 4.22, 32.91], [2.91, 2.65, 32.3], [4.29, 6.37, 32.34], [0.31, 4.94, 31.19], [4.82, 3.79, 29.51], [0.22, 10.89, 49.31], [4.47, 9.33, 48.16], [0.3, 7.41, 48.34], [1.49, 0.31, 47.59], [2.72, 9.67, 46.87], [1.3, 7.95, 46.39], [0.26, 0.78, 45.73], [4.09, 10.18, 45.15], [0.23, 8.46, 44.45], [4.08, 6.75, 43.91], [2.81, 10.64, 43.29], [1.49, 8.96, 42.66], [2.84, 7.27, 42.11], [4.02, 0.05, 41.44], [0.27, 9.51, 40.85], [4.02, 7.83, 40.26], [2.84, 0.61, 39.59], [1.49, 10.05, 39.04], [2.81, 8.38, 38.41], [1.49, 6.7, 37.78], [0.25, 10.58, 37.24], [4.02, 8.92, 36.57], [0.23, 7.21, 36.01], [1.42, 11.04, 35.33], [2.84, 9.38, 34.72], [1.45, 7.74, 34.18], [0.19, 0.4, 33.48], [4.01, 9.82, 32.8], [0.32, 8.22, 32.33], [1.91, 0.68, 32.03], [2.78, 10.07, 30.98], [4.17, 9.7, 29.36]], "relaxed_positions_A": [[3.7, 1.94, 6.69], [4.63, 3.8, 7.16], [0.4, 1.13, 7.22], [3.01, 0.51, 8.3], [2.36, 3.05, 8.19], [3.93, 4.29, 9.02], [1.23, 1.48, 9.07], [4.84, 2.61, 9.95], [0.38, 5.33, 9.91], [3.03, 4.74, 10.82], [2.12, 1.96, 10.88], [1.36, 3.85, 11.96], [3.8, 1.07, 11.96], [2.14, 0.16, 13.05], [3.02, 2.94, 13.05], [0.33, 2.33, 14.03], [4.83, 5.12, 14.03], [1.29, 0.66, 14.89], [3.87, 3.44, 14.89], [2.25, 4.54, 15.75], [2.92, 1.76, 15.75], [0.44, 1.15, 16.72], [4.73, 3.93, 16.72], [3.95, 0.25, 17.82], [1.22, 3.03, 17.82], [4.73, 2.13, 18.91], [0.44, 4.91, 18.91], [2.92, 4.3, 19.89], [2.25, 1.52, 19.89], [3.87, 2.62, 20.75], [1.29, 5.4, 20.75], [4.83, 0.94, 21.61], [0.33, 3.72, 21.61], [3.02, 3.11, 22.58], [2.14, 0.33, 22.58], [1.36, 2.21, 23.68], [3.8, 4.99, 23.68], [2.15, 4.07, 24.78], [3.02, 1.31, 24.78], [0.34, 0.76, 25.77], [4.76, 3.61, 25.81], [1.28, 4.67, 26.55], [3.89, 1.88, 26.6], [2.11, 2.87, 27.42], [2.79, 0.26, 27.53], [0.32, 5.28, 28.28], [4.66, 2.15, 28.6], [1.51, 1.35, 29.05], [3.7, 7.5, 6.69], [4.63, 9.36, 7.16], [0.4, 6.69, 7.22], [3.01, 6.08, 8.3], [2.36, 8.61, 8.19], [3.93, 9.85, 9.02], [1.23, 7.04, 9.07], [4.84, 8.17, 9.95], [0.38, 10.89, 9.91], [3.03, 10.31, 10.82], [2.12, 7.52, 10.88], [1.36, 9.41, 11.96], [3.8, 6.63, 11.96], [2.14, 5.73, 13.05], [3.02, 8.51, 13.05], [0.33, 7.9, 14.03], [4.83, 10.68, 14.03], [1.29, 6.22, 14.89], [3.87, 9.0, 14.89], [2.25, 10.1, 15.75], [2.92, 7.32, 15.75], [0.44, 6.71, 16.72], [4.73, 9.49, 16.72], [3.95, 5.81, 17.82], [1.22, 8.59, 17.82], [4.73, 7.69, 18.91], [0.44, 10.47, 18.91], [2.92, 9.86, 19.89], [2.25, 7.08, 19.89], [3.87, 8.18, 20.75], [1.29, 10.96, 20.75], [4.83, 6.5, 21.61], [0.33, 9.28, 21.61], [3.02, 8.67, 22.58], [2.14, 5.89, 22.58], [1.36, 7.77, 23.68], [3.8, 10.55, 23.68], [2.11, 9.67, 24.77], [3.0, 6.85, 24.81], [0.35, 6.36, 25.66], [4.71, 9.14, 25.79], [1.23, 10.14, 26.6], [3.92, 7.39, 26.63], [2.14, 8.38, 27.4], [2.79, 5.81, 27.56], [0.45, 10.66, 28.49], [4.7, 7.95, 28.56], [1.41, 6.99, 29.11], [2.8, 5.28, 49.3], [1.88, 3.73, 48.15], [2.88, 1.81, 48.33], [4.06, 5.83, 47.58], [0.13, 4.06, 46.86], [3.87, 2.34, 46.38], [2.83, 6.3, 45.72], [1.5, 4.57, 45.14], [2.81, 2.86, 44.44], [1.49, 1.15, 43.9], [0.22, 5.03, 43.28], [4.07, 3.35, 42.65], [0.25, 1.67, 42.1], [1.43, 5.57, 41.44], [2.85, 3.9, 40.84], [1.43, 2.23, 40.25], [0.25, 6.13, 39.58], [4.07, 4.45, 39.03], [0.22, 2.77, 38.41], [4.07, 1.09, 37.78], [2.83, 4.97, 37.23], [1.43, 3.31, 36.57], [2.82, 1.58, 35.96], [4.07, 5.44, 35.38], [0.23, 3.72, 34.72], [4.03, 2.07, 34.12], [2.67, 5.91, 33.66], [1.44, 4.2, 32.88], [2.9, 2.62, 32.26], [4.28, 6.33, 32.29], [0.33, 4.94, 31.12], [4.81, 3.81, 29.43], [0.21, 10.84, 49.3], [4.46, 9.29, 48.15], [0.29, 7.37, 48.33], [1.48, 0.26, 47.58], [2.72, 9.62, 46.86], [1.29, 7.91, 46.38], [0.25, 0.74, 45.72], [4.08, 10.13, 45.14], [0.23, 8.42, 44.44], [4.07, 6.71, 43.9], [2.8, 10.59, 43.28], [1.49, 8.92, 42.65], [2.83, 7.23, 42.1], [4.01, 0.01, 41.44], [0.27, 9.46, 40.84], [4.02, 7.79, 40.25], [2.83, 0.57, 39.58], [1.49, 10.01, 39.03], [2.8, 8.33, 38.41], [1.49, 6.65, 37.78], [0.25, 10.53, 37.23], [4.01, 8.87, 36.57], [0.23, 7.17, 35.99], [1.42, 11.02, 35.32], [2.84, 9.34, 34.7], [1.43, 7.69, 34.17], [0.16, 0.36, 33.48], [4.01, 9.77, 32.8], [0.32, 8.19, 32.3], [1.86, 0.65, 32.05], [2.77, 10.05, 30.97], [4.22, 9.75, 29.38]], "largest_force_eV_per_A": 0.046}, "notes_on_the_results": {"warnings": ["BiO₂'s bare levels, and so the dipole, are those of its partly filled plane, and may be far from a real surface's. So may the line-up, where the crystals hardly bond.", "In the slab of CuAlS₂, the elements' potentials have shifted from the bulk's by amounts that differ by 0.26 eV, and their mean places its edges.", "In r²SCAN's narrower gaps the two crystals' bands overlap, so charge that passes between them may make the offsets too small.", "The joined cell has rearranged, moving an atom of Cu in CuAlS₂ by 3.1 Å, and another search could end elsewhere.", "The crystals have begun to react or mix, and the values include that. These atoms have lost at least half of their shortest bonds to their own crystal, and are bonded to the other: 2 Cu of CuAlS₂ (from S to O)."]}, "run_times": ["structure search with the learned potential PET-MAD and D3 (160 atoms): 411 s on 16 vCPUs (AMD EPYC).", "r²SCAN+rVV10 potentials and edges of a bulk crystal in our DFT code, 2 runs (8 to 12 atoms): 6 to 20 s each on 16 vCPUs (AMD EPYC).", "HSE06 band edges of a bulk crystal in our DFT code, 2 runs (8 to 12 atoms): 13 to 15 s each on 16 vCPUs (AMD EPYC).", "r²SCAN+rVV10 relaxation of a slab in our DFT code, 5 runs (64 to 160 atoms): 102 to 507 s each on 16 vCPUs (AMD EPYC, Intel Xeon).", "r²SCAN+rVV10 single point of a slab in our DFT code, 5 runs (64 to 160 atoms): 26 to 267 s each on 16 vCPUs (AMD EPYC, Intel Xeon)."]}